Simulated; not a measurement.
{"formula": "GdYB8", "space_group": "Cmmm", "property": "Bader charges", "method": {"name": "r²SCAN, with Bader's analysis of the density", "program": "our DFT code", "known_error": "In our tests on over 100 crystals, our DFT code's and VASP's mean charges of an element differed by 0.01 e in the median, and by about 0.3 e at most, in perchlorates, where our DFT code's match a calculation with all the electrons."}, "notes": ["Sites are numbered by element in the order of the structure's list, and are given only where an element's atoms differ by 0.05 e or more.", "A Bader charge is not an oxidation state: in a salt it's usually smaller, and in an alloy it also counts how the atoms share the space.", "Our own script averages the atoms' charges, and gives any maximum of the density on a bond between two like atoms of a non-metal or metalloid to those atoms.", "Electrons between the atoms, as in an electride, count as an atom's unless the density has a maximum there.", "The remaining notes are on the crystal's structure and ground state.", "r²SCAN can choose the wrong magnetic order in a metal."], "structure": {"cell": {"a": 10.043, "b": 10.094, "c": 4.031}, "sites": [["Gd", "4g", 0.1827, 0, 0], ["Y", "4i", 0, 0.3181, 0], ["B", "4h", 0.4124, 0, 0.5], ["B", "4j", 0, 0.0872, 0.5], ["B", "8m", 0.25, 0.25, 0.2033], ["B", "8q", 0.1427, 0.1817, 0.5], ["B", "8q", 0.1813, 0.3568, 0.5]], "relaxed_in": "r²SCAN", "starting_structure": "a guess, made by putting other elements into another crystal's structure, and relaxing or resizing it with learned potentials"}, "values": {"mean_charges_e": {"Gd": 1.66, "Y": 1.79, "B": -0.43}, "charges_of_unlike_sites_e": {"B1": -0.35, "B2": -0.31, "B3": -0.46, "B4": -0.47, "B5": -0.47}, "mean_basin_volumes_Å3": {"Gd": 15.6, "Y": 14.0, "B": 9.1}}, "ground_state": {"method": "r²SCAN", "program": "our DFT code", "energy_above_hull_meV_per_atom": 0, "magnetic_order": "antiferromagnetic"}, "run_times": {"this_property": ["Our DFT code, r²SCAN single point with Bader charges (20 atoms, 400 k-points, spin-polarised): 53 s on 16 vCPUs (Intel Xeon)."]}}